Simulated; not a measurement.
{"subject": "Segregation of Cu to the Σ3 (111)[1-10] symmetric tilt boundary of W (bcc)", "series": ["Guests at the Σ3 (111)[1-10] symmetric tilt boundary of W (bcc), in which the guest changes", "Cu at the grain boundaries of W (bcc), in which the boundary changes", "Cu at the Σ3 (111)[1-10] symmetric tilt boundary of bcc metals, in which the host changes"], "method": "Plane-wave PAW r²SCAN, at a cutoff of 450 eV, with no spin–orbit coupling, zero-point energy or entropy. The periodic cell has 120 sites and one guest for every 0.70 nm² of the boundary, 9.0 Å from its images. Its size is fixed, and its second boundary, whose atoms are held, is 14.1 Å away. The learned potential PET-MAD proposed forms at the boundary from 16 starts. r²SCAN relaxed 6 of those forms, mostly the likeliest to be lowest. The perfect crystal, in a cell of 128 sites, was searched likewise. The starts had the guest both on sites and in holes, and an atom that it replaces goes to the perfect crystal. A guest beside a vacancy wasn't tried, and a large one may lie lower there. Relaxations ran to 0.015 eV/Å, looser than the program's default, on 6 k-points with a Gaussian smearing of 0.25 eV. Each energy is a single point on 30 k-points, at a smearing of 0.15 eV, with a search for lower electronic states, extrapolated to no smearing. In those the program solves a few k-points and interpolates to the rest, which isn't its default, and the search's trials take a coarser mesh. The other cells' meshes are about as dense. The other methods are such single points on r²SCAN's lowest structures, scaled to their own volume of W: PBEsol (360 eV, lengths × 0.9952) and RPBE (360 eV, lengths × 1.0091). Neighbours are an element's atoms up to 1.25 times as far as its nearest. A segregation energy is a form's energy less that of the guest's lowest form in the perfect crystal, so a negative one means that the boundary binds it. Whether the guest would dissolve or precipitate isn't tested.", "known_errors": "In our tests on 14 cases in metals, twice the area moved the lowest segregation energy by 0.04 eV on average (6% of the mean size, and at most 0.20 eV), and the change in the work of separation by 0.05 eV on average (5% of the mean size, and at most 0.39 eV). Harder searches on other potentials found a form over 0.05 eV lower, in the bulk or at the boundary, in none of 40 random cases, and on the faces in 1 of 40.", "lab_check": "This sort missed its lab check, of segregation energies in metals. Differences between guests' enthalpies in one metal were off by 0.43 eV, or 139% of their measured size. The median of three of our higher-energy boundaries stood for a polycrystal. Ours is the lowest site's energy at 0 K, while a measurement is made hot, and averages over many sites.", "clean_boundary": {"method": "r²SCAN", "crystal": "bcc", "sigma": 3, "disorientation_deg": 60.0, "energy_J_m2": 2.584, "excess_volume_A": 0.36, "work_of_separation_J_m2": 5.09, "roomiest_hole_radius_A": 2.16, "roomiest_hole_radius_in_the_bulk_A": 1.77, "repeat_in_coincidence_cells": 1, "found_by": "A search of 3,312 trials on interatomic potentials, ranked by the learned PET-MAD, varied the grains' slide, the boundary's number of atoms and its repeat, at the crystal's composition. r²SCAN relaxed the lowest candidates, and this is the lowest of those that ended soundly, or the simplest that ties with it. Another form lies within 3% of its energy."}, "in_the_perfect_crystal": [{"form": "in place of W", "r²SCAN": {"site_without_the_guest": {"neighbours": "14 W at a mean 2.92 Å", "Voronoi_volume_A3": 15.9}, "guest_to_neighbours_A": {"W": [2.75, 2.75, 2.75, 2.75, 2.75, 2.75, 2.75, 2.75, 3.13, 3.13, 3.13, 3.13, 3.13, 3.13]}, "guest_Voronoi_volume_A3": 15.8, "largest_move_of_the_host_A": 0.04, "guest_Bader_charge_e": -0.23}}], "at_the_boundary": [{"form": "interstitial, on the plane", "such_places_per_nm2": 5.75, "r²SCAN": {"nearest_site_of_the_clean_cell_A": 2.0, "guest_to_neighbours_A": {"W": [2.3, 2.3, 2.64, 2.64, 2.64, 2.86, 2.86, 2.86, 2.86, 2.86, 2.86]}, "guest_Voronoi_volume_A3": 13.7, "largest_move_of_the_host_A": 0.3, "guest_Bader_charge_e": -0.59, "segregation_energy_eV": -1.49}}, {"form": "in place of W, 1.2 Å from the plane (the tightest site)", "such_places_per_nm2": 11.5, "r²SCAN": {"site_without_the_guest": {"neighbours": "11 W at a mean 2.82 Å", "Voronoi_volume_A3": 16.0}, "guest_to_neighbours_A": {"W": [2.43, 2.5, 2.62, 2.63, 2.63, 2.93, 2.93, 2.93, 2.94, 2.94, 2.94]}, "guest_Voronoi_volume_A3": 15.0, "largest_move_of_the_host_A": 0.19, "guest_Bader_charge_e": -0.6, "segregation_energy_eV": -1.26}}, {"form": "near a site of W, whose atom it has pushed into a hole, 2.7 Å from the plane", "such_places_per_nm2": 11.5, "r²SCAN": {"site_without_the_guest": {"neighbours": "13 W at a mean 2.96 Å", "Voronoi_volume_A3": 17.4}, "guest_off_that_site_A": 0.69, "guest_to_neighbours_A": {"W": [2.28, 2.31, 2.6, 2.61, 2.61, 2.83, 2.84, 2.84]}, "guest_Voronoi_volume_A3": 13.7, "largest_move_of_the_host_but_for_the_pushed_atom_A": 0.25, "guest_Bader_charge_e": -0.59, "segregation_energy_eV": -1.04}}, {"form": "in place of W, 2.0 Å from the plane", "such_places_per_nm2": 11.5, "r²SCAN": {"site_without_the_guest": {"neighbours": "13 W at a mean 2.96 Å", "Voronoi_volume_A3": 17.4}, "guest_to_neighbours_A": {"W": [2.68, 2.68, 2.68, 2.73, 2.73, 2.73, 2.74, 3.15, 3.15, 3.15, 3.25, 3.26, 3.26]}, "guest_Voronoi_volume_A3": 17.1, "largest_move_of_the_host_A": 0.03, "guest_Bader_charge_e": -0.27, "segregation_energy_eV": -0.65}}, {"form": "in place of W, on the plane (the roomiest site)", "such_places_per_nm2": 5.75, "r²SCAN": {"site_without_the_guest": {"neighbours": "14 W at a mean 3.05 Å", "Voronoi_volume_A3": 19.1}, "guest_to_neighbours_A": {"W": [2.86, 2.86, 2.9, 2.9, 2.9, 2.9, 2.91, 2.91, 3.22, 3.22, 3.22, 3.22, 3.23, 3.23]}, "guest_Voronoi_volume_A3": 18.9, "largest_move_of_the_host_A": 0.06, "guest_Bader_charge_e": -0.17, "segregation_energy_eV": -0.45}}, {"form": "in place of W, 2.9 Å from the plane", "such_places_per_nm2": 11.5, "r²SCAN": {"site_without_the_guest": {"neighbours": "14 W at a mean 2.92 Å", "Voronoi_volume_A3": 16.1}, "guest_to_neighbours_A": {"W": [2.76, 2.76, 2.76, 2.78, 2.79, 2.79, 2.79, 2.81, 2.97, 2.98, 2.98, 3.16, 3.16, 3.17]}, "guest_Voronoi_volume_A3": 15.9, "largest_move_of_the_host_A": 0.09, "guest_Bader_charge_e": -0.2, "segregation_energy_eV": 0.23}}], "lowest_form": {"segregation_energy_eV": {"r²SCAN": -1.49, "PBEsol": -1.3, "RPBE": -1.15}, "agreement": "The methods agree on the sign. In r²SCAN, PBEsol and RPBE the boundary binds the guest. They span 0.34 eV, or 23% of the largest."}, "cohesion": {"method": "The cell is parted at the weakest cut that was found for the clean boundary (others may be as weak) by 13 Å of vacuum, with a dipole correction, and relaxed. The change in the work of separation is the guest's energy on the faces less that in its lowest form at the boundary (Rice and Wang's measure), so a positive one strengthens it and a negative one embrittles it. This is ideal brittle parting, with no plasticity, and it matters only as far as the guest gathers there. r²SCAN relaxed 2 of the potential's forms on the faces.", "lab_check": "This sort passed its lab check, of the sign of a guest's effect on cohesion in metals. Most of those measurements are loose, and the size of the change is unchecked.", "with_the_guest_in_its_lowest_form_on_or_just_under_either_face": {"form": "added, 0.8 Å beyond the outermost plane of a face", "r²SCAN": {"guest_to_neighbours_A": {"W": [2.44, 2.74, 2.74, 2.74, 2.99, 2.99, 2.99]}, "largest_move_of_the_host_A": 0.15, "guest_Bader_charge_e": -0.33, "change_in_work_function_eV": 0.05, "segregation_energy_eV": -1.99}, "change_in_work_of_separation_eV_per_guest": {"r²SCAN": -0.5, "PBEsol": -0.54, "RPBE": -0.72}, "at_this_coverage": {"r²SCAN": {"J_m2": -0.12, "percent_of_the_clean_work": -2.3}}, "agreement": "The methods agree on the sign. In r²SCAN, PBEsol and RPBE it lowers the work of separation of the boundary. They span 0.22 eV, or 31% of the largest."}, "with_the_guest_left_where_that_cut_finds_it": "the same form"}, "structure": {"about": "The lowest form at the boundary, relaxed in r²SCAN, in Å, from the guest outwards. The boundary is normal to z.", "cell": [[8.963, 0.0, 0.0], [4.482, 7.762, 0.0], [0.0, 0.0, 28.16]], "atoms": "Cu 0.00 0.00 0.00; W 0.00 0.00 2.30; W 0.00 0.00 -2.30; W 0.00 -2.64 0.00; W 2.29 1.33 0.00; W -2.29 1.33 0.00; W 2.22 -1.28 1.26; W -2.22 -1.28 -1.26; W -2.22 -1.28 1.26; W 2.22 -1.28 -1.26; W 0.00 2.57 1.26; W 0.00 2.57 -1.26; W 0.00 -2.60 2.97; W 0.00 -2.60 -2.97; W 2.25 1.31 2.97; W -2.25 1.31 -2.97; W -2.26 1.31 2.97; W 2.26 1.31 -2.97; W 2.26 -1.30 3.91; W -2.26 -1.30 -3.91; W -2.26 -1.30 3.91; W 2.26 -1.30 -3.91; W 0.00 2.61 3.91; W 0.00 2.61 -3.91; W 0.00 0.01 4.86; W 0.00 0.01 -4.86; W 2.24 -3.88 2.02; W -2.24 -3.88 -2.02; W -2.24 -3.88 2.02; W 2.24 -3.88 -2.02; W 4.48 0.00 2.02; W 4.48 0.00 -2.02; W -4.48 -2.58 0.00; W 4.48 2.59 1.25; W 4.48 2.59 -1.25; W -4.48 -2.58 -2.92; W -4.48 -2.58 2.92; W 0.00 -2.59 5.70; W 0.00 -2.59 -5.70; W 2.25 1.30 5.70; W -2.25 1.30 5.70; W -2.25 1.30 -5.70; W 2.25 1.30 -5.70; W 4.48 2.59 3.89; W 4.48 2.59 -3.89; W 2.24 -3.87 4.78; W -2.24 -3.87 -4.78; W -2.24 -3.87 4.78; W 2.24 -3.87 -4.78; W 4.48 0.00 4.78; W 4.48 0.00 -4.78; W -2.25 -1.29 6.62; W 2.25 -1.29 6.62; W -2.25 -1.29 -6.62; W 2.25 -1.29 -6.62; W 0.00 2.60 6.62; W 0.00 2.60 -6.62; W 0.00 0.01 7.54; W 0.00 0.01 -7.54; W -4.48 -2.58 -5.70; W -4.48 -2.58 5.70; W 4.48 2.59 6.62; W 4.48 2.59 -6.62; W 2.24 -3.88 7.52; W -2.24 -3.88 7.52; W -2.24 -3.88 -7.52; W 2.24 -3.88 -7.52; W 4.48 0.01 7.52; W 4.48 0.01 -7.52; W 0.00 -2.58 8.45; W 0.00 -2.58 -8.45; W -2.24 1.30 8.45; W 2.24 1.30 8.45; W -2.24 1.30 -8.45; W 2.24 1.30 -8.45; W 2.24 -1.29 9.36; W -2.24 -1.29 9.36; W -2.24 -1.29 -9.36; W 2.24 -1.29 -9.36; W 0.00 2.60 9.36; W 0.00 2.60 -9.36; W -4.48 -2.58 -8.45; W -4.48 -2.58 8.45; W 0.00 0.01 10.24; W 0.00 0.01 -10.24; W 4.48 2.59 9.35; W 4.48 2.59 -9.35; W -2.24 -3.87 10.23; W 2.24 -3.87 10.23; W -2.24 -3.87 -10.23; W 2.24 -3.87 -10.23; W 4.48 0.01 10.23; W 4.48 0.01 -10.23; W 0.00 -2.58 11.19; W 0.00 -2.58 -11.19; W 2.24 1.30 11.19; W -2.24 1.30 11.19; W -2.24 1.30 -11.19; W 2.24 1.30 -11.19; W -4.48 -2.58 11.19; W -4.48 -2.58 -11.20; W -2.24 -1.29 12.08; W 2.24 -1.29 12.08; W -2.24 -1.29 -12.08; W 2.24 -1.29 -12.08; W 0.00 2.60 12.08; W 0.00 2.60 -12.08; W 0.00 0.01 12.84; W 0.00 0.01 -12.84; W 4.48 2.60 12.08; W 4.48 2.60 -12.08; W -2.24 -3.87 12.84; W 2.24 -3.87 12.84; W -2.24 -3.87 -12.84; W 2.24 -3.87 -12.84; W 4.48 0.01 12.84; W 4.48 0.01 -12.84; W 0.00 -2.58 14.08; W -2.24 1.30 14.08; W 2.24 1.30 14.08; W -4.48 -2.58 14.08"}, "run_times": ["relaxations with the learned potential PET-MAD, which propose the guest's sites, 3 runs (120 to 128 atoms): 57 to 74 s each on 16 vCPUs (AMD EPYC, Intel Xeon).", "r²SCAN relaxation, 16 runs (119 to 129 atoms): 291 to 1,595 s each on 8 vCPUs (AMD EPYC, AMD EPYC 9755, Intel Xeon).", "r²SCAN single point, with a search for lower electronic states, in the DFT code, 10 runs (120 to 128 atoms): 441 to 1,160 s each on 16 vCPUs (AMD EPYC, Intel Xeon).", "PBEsol stresses of the perfect crystal, for its lattice, in the DFT code (1 atoms): 4 s on 16 vCPUs (AMD EPYC).", "PBEsol single point, with a search for lower electronic states, in the DFT code, 6 runs (120 to 128 atoms): 153 to 595 s each on 16 vCPUs (AMD EPYC, AMD EPYC 9755, Intel Xeon, Intel Xeon 6975P-C).", "RPBE stresses of the perfect crystal, for its lattice, in the DFT code (1 atoms): 5 s on 16 vCPUs (AMD EPYC).", "RPBE single point, with a search for lower electronic states, in the DFT code, 6 runs (120 to 128 atoms): 200 to 611 s each on 16 vCPUs (AMD EPYC, AMD EPYC 9755, Intel Xeon).", "r²SCAN single point, with a search for lower electronic states, in the DFT code (120 atoms): 66 s on one H100."]}